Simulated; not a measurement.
{"series": "Mo clusters on Si(100)-(2×1), with one H on each dimer atom", "what_changes": "the number of atoms", "about": "These values are gathered from the members' own records, and the series may have further members that aren't given here. A pair of members is compared in the methods that have both. The methods disagree on it if two put it in opposite orders, each by more than any stated margin, and it's otherwise too close to tell if one is within that margin. Signs are counted likewise. A percentage is null where the mean size is within the margin. Agreement between methods doesn't show that they're right.", "quantities": [{"quantity": "energy per atom over the bulk metal, in eV", "methods_and_checks": ["Slab DFT in our DFT code, on the lowest flat and heaped clusters that a search with learned potentials and DFT found. Each semilocal method relaxed those, and any hybrid's or VASP's values are single points. A positive binding is a gain. One that breaks or much stretches a bond of the slab counts as reacted, and is used only where no other was found, or where most clusters react. A cluster is heaped if an atom sits on top of others, or stands over 1.2 Å above one and clearly further from the slab, so an upright one counts. Any other is called flat, and can be tilted, puckered or even three-dimensional. Either may be a saddle. This method missed our own marks against measurements. In r²SCAN+rVV10, dimers' binding on metals had a median error of 47% (0.09 eV; always guessing the measured median gives 34%), too strong in 6 of 14, with the right sign in 10 of 11 changes over 0.1 eV. Lone atoms' binding, nearly all on metals, had a median error of 26% (0.53 eV; always guessing the measured median gives 15%), too strong in 21 of 26, with the right sign in 48 of 62 changes over 0.1 eV. Whether the flat cluster of six is the lower gave the observed wetting in 50 of 59 pairs, and wrongly said 'wets' in 9 and 'does not wet' in 0, while guessing that metals alone are wetted gets 50. No nitride, silica or passivated face was among these. The search can miss a form's lowest cluster, and the slab, its mesh or a sheet's cell can be too small. A search of twice the effort from another seed, on 25 random pairs whose surface mostly stays intact, ended over 0.1 eV lower for 8 of 129 structures and as much higher for 1 (by at most 1.2 eV, or 11% of that one's binding against free atoms). It found 6 forms that the first hadn't, and missed 3. With a denser mesh (and a metal one layer thicker) or a wider sheet, the binding per atom of 12 clusters of four against free atoms moved by at most 0.09 eV (2%). Heaped less flat moved by at most 0.11 eV (10% of its mean size), but for one case whose new search missed the lowest heap, by 2.0 eV."], "members": [{"member": "2 atoms", "note": "The cluster that the energies use lies wholly beneath the slab's top layer, so they say nothing of how the metal binds to this surface or wets it. The surface reacts, and a lower structure may well have been missed.", "r²SCAN+rVV10": 2.46, "PBEsol": 2.08, "rev-vdW-DF2": 2.42}, {"member": "3 atoms", "note": "The surface reacts, and a lower structure may well have been missed.", "r²SCAN+rVV10": 2.23, "PBEsol": 1.92, "rev-vdW-DF2": 2.12}], "agreement": {"margin": 0.04, "all methods": {"on_each_member's_sign": {"agree": 2, "disagree": 0}, "on_each_pair's_order": {"agree": 1, "disagree": 0}}, "PBEsol against r²SCAN+rVV10": {"on_each_member's_sign": {"agree": 2, "disagree": 0}, "on_each_pair's_order": {"agree": 1, "disagree": 0}, "mean_difference": -0.345, "mean_absolute_difference_as_percent_of_the_mean_size": 14.7, "mean_absolute_difference_in_changes_between_members_as_percent_of_their_mean_size": 30.4}, "rev-vdW-DF2 against r²SCAN+rVV10": {"on_each_member's_sign": {"agree": 2, "disagree": 0}, "on_each_pair's_order": {"agree": 1, "disagree": 0}, "mean_difference": -0.075, "mean_absolute_difference_as_percent_of_the_mean_size": 3.2, "mean_absolute_difference_in_changes_between_members_as_percent_of_their_mean_size": 30.4}}}]}